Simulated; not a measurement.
{"formula": "Ba4Au5Ge3", "space_group": "Cm", "property": "Bader charges", "method": {"name": "r²SCAN, with Bader's analysis of the density", "program": "our DFT code", "known_error": "In our tests on over 100 crystals, our DFT code's and VASP's mean charges of an element differed by 0.01 e in the median, and by about 0.3 e at most, in perchlorates, where our DFT code's match a calculation with all the electrons."}, "notes": ["Sites are numbered by element in the order of the structure's list, and are given only where an element's atoms differ by 0.05 e or more.", "A Bader charge is not an oxidation state: in a salt it's usually smaller, and in an alloy it also counts how the atoms share the space.", "Our own script averages the atoms' charges, and gives any maximum of the density on a bond between two like atoms of a non-metal or metalloid to those atoms.", "Electrons between the atoms, as in an electride, count as an atom's unless the density has a maximum there.", "The values leave out spin–orbit coupling."], "values": {"mean_charges_e": {"Ba": 1.32, "Au": -0.82, "Ge": -0.39}, "charges_of_unlike_sites_e": {"Ba1": 1.29, "Ba2": 1.29, "Ba3": 1.36, "Ba4": 1.34, "Au1": -0.74, "Au2": -0.86, "Au3": -0.89, "Au4": -0.78, "Au5": -0.85, "Ge1": -0.51, "Ge2": -0.44, "Ge3": -0.22}, "mean_basin_volumes_Å3": {"Ba": 26.6, "Au": 29.5, "Ge": 25.0}}, "structure": {"cell": {"a": 12.035, "b": 4.678, "c": 11.698, "beta": 90.04}, "sites": [["Ba", "2a", 0, 0, 0], ["Ba", "2a", 0.1563, 0, 0.2744], ["Ba", "2a", 0.4348, 0, 0.5085], ["Ba", "2a", 0.697, 0, 0.7636], ["Au", "2a", 0.1427, 0, 0.5576], ["Au", "2a", 0.2835, 0, 0.9876], ["Au", "2a", 0.4416, 0, 0.2152], ["Au", "2a", 0.7375, 0, 0.4588], ["Au", "2a", 0.9719, 0, 0.7247], ["Ge", "2a", 0.4078, 0, 0.8009], ["Ge", "2a", 0.724, 0, 0.0776], ["Ge", "2a", 0.8628, 0, 0.256]], "relaxed_in": "r²SCAN", "starting_structure": "a guess, made by putting other elements into another crystal's structure, and relaxing or resizing it with learned potentials"}, "ground_state": {"method": "r²SCAN", "program": "our DFT code", "energy_above_hull_meV_per_atom": 35, "magnetic_order": "none"}, "run_times": {"this_property": ["Our DFT code, r²SCAN single point with Bader charges (12 atoms, 288 k-points): 22 s on 16 vCPUs (AMD EPYC)."]}}